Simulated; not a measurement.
{"series": "Adsorption of the radicals CH3, NH2, OH and F on amorphous Al₂O₃ with 7.2 F per nm²", "what_changes": "the element", "about": "These values are gathered from the members' own records, and the series may have further members that aren't given here. A pair of members is compared in the methods that have both. The methods disagree on it if two put it in opposite orders, each by more than any stated margin, and it's otherwise too close to tell if one is within that margin. Signs are counted likewise. A percentage is null where the mean size is within the margin. Agreement between methods doesn't show that they're right.", "quantities": [{"quantity": "adsorption energy, in eV", "methods_and_checks": ["Plane-wave PAW DFT, with one adsorbate in a periodic slab's cell. A learned potential proposed the poses, r²SCAN+rVV10 relaxed the best, and the other functionals took its lowest structure, which they relaxed again on metals and left as it was elsewhere, so another form may be lower in them. Each value is for the lowest structure found in which the adsorbate stays whole, counted from the clean slab and the free adsorbate, and is negative for binding. A member that reacted in every start, or in effect in its lowest structure, is missing. Reactions weren't searched for and no barrier was calculated, so a member with no remark on a lower product may be only metastable too. Members can also differ in their cell, as each one's coverage shows, and unlike surfaces in their slab's thickness and in how fully they're ended."], "members": [{"member": "NH2", "note": "0.9 per nm²; N bonded to the surface's Al at 1.99 Å; counted from a metastable form of the clean slab; its class is unchecked against measurements", "r²SCAN+rVV10": -1.5, "rev-vdW-DF2": -1.43, "RPBE-D3": -1.33, "HSE06-D3": -1.42, "ωB97M-V": -1.42}, {"member": "OH", "note": "0.9 per nm²; O bonded to the surface's Al at 1.83 Å, hydrogen-bonded, reaching below the outermost atoms; counted from a metastable form of the clean slab; its class is unchecked against measurements", "r²SCAN+rVV10": -2.11, "rev-vdW-DF2": -2.17, "RPBE-D3": -1.74, "HSE06-D3": -1.82, "ωB97M-V": -1.63}, {"member": "F", "note": "0.9 per nm²; F bonded to the surface's Al at 1.76 Å, with 2 Al–O bonds of the slab opened; counted from a metastable form of the clean slab; its class is unchecked against measurements", "r²SCAN+rVV10": -2.62, "rev-vdW-DF2": -2.77, "RPBE-D3": -2.53, "HSE06-D3": -2.26, "ωB97M-V": -2.28}], "agreement": {"margin": 0.05, "all methods": {"on_each_member's_sign": {"agree": 3, "disagree": 0}, "on_each_pair's_order": {"agree": 3, "disagree": 0}}, "rev-vdW-DF2 against r²SCAN+rVV10": {"on_each_member's_sign": {"agree": 3, "disagree": 0}, "on_each_pair's_order": {"agree": 3, "disagree": 0}, "mean_difference": -0.0467, "mean_absolute_difference_as_percent_of_the_mean_size": 4.5, "mean_absolute_difference_in_changes_between_members_as_percent_of_their_mean_size": 19.6}, "RPBE-D3 against r²SCAN+rVV10": {"on_each_member's_sign": {"agree": 3, "disagree": 0}, "on_each_pair's_order": {"agree": 3, "disagree": 0}, "mean_difference": 0.21, "mean_absolute_difference_as_percent_of_the_mean_size": 10.1, "mean_absolute_difference_in_changes_between_members_as_percent_of_their_mean_size": 25.0}, "HSE06-D3 against r²SCAN+rVV10": {"on_each_member's_sign": {"agree": 3, "disagree": 0}, "on_each_pair's_order": {"agree": 3, "disagree": 0}, "mean_difference": 0.243, "mean_absolute_difference_as_percent_of_the_mean_size": 11.7, "mean_absolute_difference_in_changes_between_members_as_percent_of_their_mean_size": 25.0}, "ωB97M-V against r²SCAN+rVV10": {"on_each_member's_sign": {"agree": 3, "disagree": 0}, "on_each_pair's_order": {"agree": 3, "disagree": 0}, "mean_difference": 0.3, "mean_absolute_difference_as_percent_of_the_mean_size": 14.4, "mean_absolute_difference_in_changes_between_members_as_percent_of_their_mean_size": 35.7}}}]}